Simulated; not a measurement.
{"property": "how strain changes a point defect's energies", "host": "β-Si3N4", "formula": "Si3N4", "defect": "Al on a site of Si paired with Si on a site of N", "symbol": "Al_Si–Si_N", "method": "Plane-wave PAW DFT, in a supercell of 168 sites with one k-point away from Γ, Gaussian smearing of 0.01 eV and no symmetry, at 0 K and without vibrations, dispersion or spin–orbit coupling. Each charge starts from its own lowest site, structure and spin, which a search of many sites, rebonded shapes and random moves had found in r²SCAN and HSE06, without strain and with an older build. HSE06 relaxed the atoms to 0.005 eV/Å without strain, and to 0.01 at each strain of the series. DD-r²SCAN and r²SCAN each moved the atoms again, without strain. Each method has its own lattice and elastic constants, and its cutoff's middle is 510 eV in HSE06, 570 eV in DD-r²SCAN and 570 eV in r²SCAN. DD-r²SCAN is a dielectric-dependent global hybrid on r²SCAN, whose 24.8% of exact exchange is the inverse of r²SCAN's optical permittivity. Each relaxed cell was searched for lower electronic states. A strained one starts from the unstrained structure and magnetic order, so another form may come lower under strain. Dipoles come from the stress less the perfect supercell's, averaged over the defect's own symmetry. Charged formation energies have Kumagai and Oba's correction, with r²SCAN's static permittivity and its slope in the strain. Their dipoles take the band edge's own slope, in place of the program's estimated offset.", "known_error": "Against measurements, and as a share of their mean size, HSE06 missed the volumes of 12 dopants in Si, Ge, GaAs and diamond by 20% on average, the pressure shifts of 16 levels in Si, Ge, GaAs and InP by 19%, and the traceless dipoles of 6 defects in Si and diamond by 26%, with every clear sign right. Most of those levels' shifts are largely the band's own. No other host was checked, and so no oxide or nitride.", "definitions": "Strain and stress are positive in tension. The conventional cell's a lies along x and its b in the plane of x and y, and tensors are listed as xx, yy, zz, yz, xz and xy. The elastic dipole is minus the formation energy's slope in the strain, with the atoms' chemical potentials fixed. The relaxation volume is that energy's slope in the pressure, where 1 Å³ is 6.24 meV/GPa. It's the crystal's change of volume at a fixed number of sites. An atom's listed neighbours are only its nearest, and may leave out bonds that are over about a tenth longer. A charged defect's values depend on where its electrons go, and have the Fermi level tied to the valence band's top unless they name the conduction band. Where a strain splits either edge, dipoles and slopes take its mean, while the series takes the highest valence state and the lowest conduction one. Under biaxial strain the crystal is a film on the named plane with a free face, and under uniaxial stress a bar along the named direction with free sides, both by linear elasticity. Slopes are for the printed orientation under each equivalent plane or direction. The series takes at each sign the one that lowers the energy most, as if the defect could turn. Each charge is oriented and turned by itself, so the difference of two charges' printed slopes needn't be a level's. The values hold only for the printed form and its copies under the host's symmetry. Any form on an unlike site or along an unlike bond wasn't strained, though it can lie close in energy and have slopes of the other sign.", "notes": ["At the charge 0: In the search this pair lay above its separated parts at every Fermi level, so it isn't bound, and would last only while they can't move.", "At the charge -2: In the search this pair lay above its separated parts at every Fermi level, so it isn't bound, and would last only while they can't move.", "By the search it can also take the charge +4, at which it wasn't strained."], "host_crystal": {"space_group": "P6_3/m", "a_b_c_Å": {"HSE06": [7.598, 7.598, 2.903], "DD-r²SCAN": [7.566, 7.566, 2.892], "r²SCAN": [7.605, 7.605, 2.906]}, "volume_per_atom_Å3": {"HSE06": 10.36, "DD-r²SCAN": 10.24, "r²SCAN": 10.4}, "bulk_modulus_GPa": {"HSE06": 257, "DD-r²SCAN": 269, "r²SCAN": 254}, "elastic_constants_in_HSE06_GPa": {"C11": 439, "C12": 199, "C13": 116, "C33": 571, "C44": 109, "C66": 120}, "band_gap_eV": {"HSE06": 5.78, "DD-r²SCAN": 7.01, "r²SCAN": 4.99}, "gap_under_pressure_meV_per_GPa": {"HSE06": 13.8, "DD-r²SCAN": 14.1, "r²SCAN": 14.4}, "dipole_to_add_per_unit_charge_for_the_conduction_band_in_HSE06_eV": [-4.3, -4.3, 21.1, 0.0, 0.0, 0.0]}, "states": [{"charge": 2, "net_spin_μB": 0, "structure_in_HSE06": {"point_group_within_0.1_Å": "1", "in_words": "One Al lies between the sites, with 3 N at 1.79 to 1.90 Å and 1 N at 2.06 Å. One Si lies between the sites, with 2 N at 1.91 to 1.96 Å and 2 Si at 2.25 to 2.34 Å. A site of Si, which in the perfect crystal has 4 neighbours at a mean 1.73 Å, is empty, with 1 N at 1.64 Å and 2 N at 1.84 to 1.85 Å from its middle. A site of N, which in the perfect crystal has 3 neighbours at a mean 1.73 Å, is empty, with 1 Si at 1.86 Å and 1 Si at 2.04 Å from its middle. The host's other largest moves are Si by 0.34 Å and N by 0.32 Å.", "nearest_atoms_Å": ["Al -1.45 1.01 -0.25", "Si 0.78 -0.42 0.57", "N -0.30 1.06 1.25", "N -0.41 1.24 -1.70", "N -1.93 -0.73 -0.16", "Si 0.71 -2.65 -0.13", "N 1.02 -0.82 2.42", "Si 2.86 0.09 -0.12", "N -1.46 3.06 -0.16"]}, "elastic_dipole_eV": {"HSE06": [23.0, 16.2, 5.3, -3.7, 1.3, 13.8], "DD-r²SCAN": [24.0, 16.7, 5.4, -3.8, 1.5, 14.5], "r²SCAN": [23.1, 16.6, 5.6, -3.6, 1.3, 13.8]}, "relaxation_volume_Å3": {"HSE06": 9.5, "DD-r²SCAN": 9.4, "r²SCAN": 9.7}, "relaxation_volume_with_the_Fermi_level_at_the_conduction_band_Å3": {"HSE06": 13.9, "DD-r²SCAN": 13.9, "r²SCAN": 14.4}, "slopes_of_the_formation_energy": {"meV_per_%_of_biaxial_strain": {"(0 0 1)": {"HSE06": -371, "DD-r²SCAN": -386, "r²SCAN": -375}}, "meV_per_%_of_strain_under_uniaxial_stress": {"[1 0 0]": {"HSE06": -155, "DD-r²SCAN": -163, "r²SCAN": -155}, "[1 1 0]": {"HSE06": -253, "DD-r²SCAN": -264, "r²SCAN": -255}, "[0 1 0]": {"HSE06": 88, "DD-r²SCAN": 93, "r²SCAN": 85}}}}, {"charge": 0, "net_spin_μB": 0, "structure_in_HSE06": {"point_group_within_0.1_Å": "1", "in_words": "One Al has 3 N at 1.79 to 1.81 Å and 1 Si at 2.26 Å, and lies 0.52 Å from a site of Si, which in the perfect crystal has 4 neighbours at a mean 1.73 Å. One Si has 1 N at 1.96 Å, 2 Si at 2.17 to 2.18 Å and 1 Al at 2.26 Å, and lies 0.59 Å from a site of N, which in the perfect crystal has 3 neighbours at a mean 1.73 Å. The host's other largest moves are N by 0.36 Å, Si by 0.36 Å, Si by 0.34 Å and N by 0.32 Å.", "nearest_atoms_Å": ["Al -0.88 0.65 -0.29", "Si 0.88 -0.65 0.29", "N -2.11 -0.66 -0.32", "N -0.56 1.44 -1.87", "N -0.69 1.50 1.30", "N 0.94 -0.68 2.24", "Si 0.74 -2.74 -0.26", "Si 2.81 0.18 -0.26"]}, "Bader_charges_and_volumes_in_HSE06": "Al +2.45 e and 3.8 Å³; Si +1.03 e and 12.2 Å³", "elastic_dipole_eV": {"HSE06": [36.2, 40.2, 13.1, -0.1, 0.7, 1.2], "DD-r²SCAN": [37.6, 41.8, 13.5, -0.1, 0.7, 1.3], "r²SCAN": [36.2, 40.3, 13.0, -0.1, 0.7, 1.2]}, "relaxation_volume_Å3": {"HSE06": 19.0, "DD-r²SCAN": 18.8, "r²SCAN": 19.2}, "slopes_of_the_formation_energy": {"meV_per_%_of_biaxial_strain": {"(0 0 1)": {"HSE06": -710, "DD-r²SCAN": -739, "r²SCAN": -713}}, "meV_per_%_of_strain_under_uniaxial_stress": {"[1 0 0]": {"HSE06": -176, "DD-r²SCAN": -183, "r²SCAN": -177}, "[1 1 0]": {"HSE06": -234, "DD-r²SCAN": -243, "r²SCAN": -235}, "[0 1 0]": {"HSE06": -204, "DD-r²SCAN": -212, "r²SCAN": -206}}}}, {"charge": -2, "net_spin_μB": 0, "structure_in_HSE06": {"point_group_within_0.1_Å": "m", "in_words": "One Al has 3 N at 1.80 to 1.87 Å and 1 Si at 2.25 Å, and lies 0.40 Å from a site of Si, which in the perfect crystal has 4 neighbours at a mean 1.73 Å. One Si lies between the sites, with 2 Si at 2.17 Å and 1 Al at 2.25 Å. A site of N, which in the perfect crystal has 3 neighbours at a mean 1.73 Å, is empty, with 2 Si at 1.82 Å and 1 Al at 2.13 Å from its middle. The host's other largest moves are N by 0.37 Å, N by 0.36 Å, N by 0.32 Å and N by 0.32 Å.", "nearest_atoms_Å": ["Al -0.25 -1.39 0.00", "Si 0.70 0.65 0.00", "N -2.01 -1.77 -0.01", "Si -0.41 1.72 -1.52", "Si -0.41 1.72 1.53", "N 0.56 -1.75 -1.64", "N 0.56 -1.75 1.64", "N 0.83 2.98 1.58", "N 0.83 2.98 -1.58"]}, "Bader_charges_and_volumes_in_HSE06": "Al +2.42 e and 3.9 Å³; Si -0.06 e and 20.3 Å³", "elastic_dipole_eV": {"HSE06": [12.0, 26.1, 34.6, 0.0, 0.0, 4.1], "DD-r²SCAN": [12.3, 28.0, 36.0, 0.0, 0.0, 4.2], "r²SCAN": [12.1, 26.6, 35.0, 0.0, 0.0, 3.8]}, "relaxation_volume_Å3": {"HSE06": 14.9, "DD-r²SCAN": 14.9, "r²SCAN": 15.3}, "relaxation_volume_with_the_Fermi_level_at_the_conduction_band_Å3": {"HSE06": 10.5, "DD-r²SCAN": 10.4, "r²SCAN": 10.6}, "slopes_of_the_formation_energy": {"meV_per_%_of_biaxial_strain": {"(0 0 1)": {"HSE06": -240, "DD-r²SCAN": -258, "r²SCAN": -248}}, "meV_per_%_of_strain_under_uniaxial_stress": {"[1 0 0]": {"HSE06": 31, "DD-r²SCAN": 37, "r²SCAN": 31}, "[1 1 0]": {"HSE06": -170, "DD-r²SCAN": -182, "r²SCAN": -170}, "[0 1 0]": {"HSE06": -69, "DD-r²SCAN": -78, "r²SCAN": -76}}}}], "levels": [{"transition": "(+2/0)", "above_the_valence_band_eV": {"HSE06": 1.83, "DD-r²SCAN": 2.4, "r²SCAN": 1.21}, "growth_of_its_distance_from_the_valence_band_meV_per_GPa": {"HSE06": 30, "DD-r²SCAN": 30, "r²SCAN": 30}, "growth_of_its_distance_from_the_conduction_band_meV_per_GPa": {"HSE06": -16, "DD-r²SCAN": -15, "r²SCAN": -15}}, {"transition": "(0/-2)", "notes": ["These charges' lowest forms are different centres, on unlike sites, along unlike axes or with their parts exchanged. So this level and its shifts hold only if the defect can move from one to the other."], "above_the_valence_band_eV": {"HSE06": 3.7, "DD-r²SCAN": 4.28, "r²SCAN": 3.03}, "growth_of_its_distance_from_the_valence_band_meV_per_GPa": {"HSE06": -13, "DD-r²SCAN": -12, "r²SCAN": -12}, "growth_of_its_distance_from_the_conduction_band_meV_per_GPa": {"HSE06": 27, "DD-r²SCAN": 26, "r²SCAN": 27}}], "agreement_of_the_methods": "Each of the defect's volumes and slopes has 3 methods. Of the 21 that aren't close to zero, they agree on every sign, and their range is a median 4% of the largest size. They agree on the order of the charges' volumes.", "series_in_HSE06": {"hydrostatic_pressure": {"volume_change_%": [-1.5, 0.0, 1.5], "pressure_GPa": [3.96, 0.0, -3.74], "band_gap_eV": [5.837, 5.784, 5.731], "charge_+2": {"change_in_formation_energy_meV": [220, 0, -234], "the_same_at_the_conduction_band_meV": [327, 0, -339], "mean_distance_from_Al_to_its_3_nearest_N_Å": [1.829, 1.832, 1.836], "mean_distance_from_Si_to_its_2_nearest_N_Å": [1.928, 1.933, 1.939]}, "charge_0": {"change_in_formation_energy_meV": [458, 0, -455], "mean_distance_from_Al_to_its_3_nearest_N_Å": [1.791, 1.8, 1.809], "mean_distance_from_Si_to_its_1_nearest_N_Å": [1.95, 1.956, 1.962]}, "charge_-2": {"change_in_formation_energy_meV": [348, 0, -361], "mean_distance_from_Al_to_its_3_nearest_N_Å": [1.834, 1.844, 1.854], "mean_distance_from_Si_to_its_2_nearest_Si_Å": [2.167, 2.169, 2.171]}, "(+2/0)_above_the_valence_band_eV": [1.946, 1.827, 1.717], "(0/-2)_between_different_centres_above_the_valence_band_eV": [3.649, 3.704, 3.751]}, "biaxial_strain_on_(0 0 1)": {"strain_%": [-2.0, -1.0, 0.0, 1.0, 2.0], "stress_GPa": [-12.24, -6.02, 0.0, 5.8, 11.34], "volume_change_per_unit_strain": 1.59, "band_gap_eV": [5.433, 5.61, 5.784, 5.918, 5.763], "rise_of_the_valence_top_beyond_its_mean_slope_meV": [2, 1, 0, 1, 4], "charge_+2": {"change_in_formation_energy_meV": [670, 352, 0, -387, -806], "the_same_at_the_conduction_band_meV": [-32, 5, 0, -119, -848], "mean_distance_from_Al_to_its_3_nearest_N_Å": [1.83, 1.831, 1.832, 1.833, 1.833], "mean_distance_from_Si_to_its_2_nearest_N_Å": [1.913, 1.922, 1.933, 1.945, 1.959]}, "charge_0": {"change_in_formation_energy_meV": [1361, 696, 0, -722, -1462], "mean_distance_from_Al_to_its_3_nearest_N_Å": [1.788, 1.794, 1.8, 1.806, 1.813], "mean_distance_from_Si_to_its_1_nearest_N_Å": [1.943, 1.949, 1.956, 1.962, 1.966]}, "charge_-2": {"change_in_formation_energy_meV": [404, 217, 0, -252, -544], "mean_distance_from_Al_to_its_3_nearest_N_Å": [1.824, 1.834, 1.844, 1.853, 1.863], "mean_distance_from_Si_to_its_2_nearest_Si_Å": [2.173, 2.172, 2.169, 2.165, 2.163]}, "(+2/0)_above_the_valence_band_eV": [2.173, 1.999, 1.827, 1.66, 1.499], "(0/-2)_between_different_centres_above_the_valence_band_eV": [3.225, 3.464, 3.704, 3.939, 4.163]}, "uniaxial_stress_along_[1 0 0]_unless_another_is_named": {"strain_%": [-1.0, 0.0, 1.0], "stress_GPa": [-3.38, 0.0, 3.43], "volume_change_per_unit_strain": 0.46, "band_gap_eV": [5.732, 5.784, 5.831], "charge_+2": {"direction": ["[0 1 0]", null, "[1 1 0]"], "change_in_formation_energy_meV": [-92, 0, -248], "the_same_at_the_conduction_band_meV": [-196, 0, -154], "mean_distance_from_Al_to_its_3_nearest_N_Å": [1.832, 1.832, 1.836], "mean_distance_from_Si_to_its_2_nearest_N_Å": [1.922, 1.933, 1.935]}, "charge_0": {"direction": ["[1 0 0]", null, "[1 1 0]"], "change_in_formation_energy_meV": [169, 0, -239], "mean_distance_from_Al_to_its_3_nearest_N_Å": [1.801, 1.8, 1.805], "mean_distance_from_Si_to_its_1_nearest_N_Å": [1.954, 1.956, 1.959]}, "charge_-2": {"direction": ["[1 0 0]", null, "[1 1 0]"], "change_in_formation_energy_meV": [-37, 0, -178], "mean_distance_from_Al_to_its_3_nearest_N_Å": [1.839, 1.844, 1.846], "mean_distance_from_Si_to_its_2_nearest_Si_Å": [2.169, 2.169, 2.165]}, "(+2/0)_above_the_valence_band_eV": [1.958, 1.827, 1.832], "(0/-2)_between_different_centres_above_the_valence_band_eV": [3.601, 3.704, 3.735]}}, "run_times": ["HSE06 relaxation and search for lower states of the perfect supercell, in the DFT code (168 atoms): 25 s on one H200.", "HSE06 relaxation and search for lower states, in the DFT code, 3 runs (168 atoms): 24 to 36 s each on one H100.", "HSE06 relaxations and searches for lower states under strain of the perfect supercell, in the DFT code, 4 runs (168 atoms): 36 to 72 s each on one H200.", "HSE06 relaxations and searches for lower states under strain of the perfect supercell, in the DFT code (168 atoms): 38 s on one H100.", "HSE06 relaxations and searches for lower states under strain, in the DFT code, 3 runs (168 atoms): 137 to 146 s each on one H100.", "DD-r²SCAN relaxation and search for lower states of the perfect supercell, in the DFT code (168 atoms): 33 s on one H100.", "DD-r²SCAN relaxation and search for lower states, in the DFT code, 3 runs (168 atoms): 32 to 33 s each on one H100.", "r²SCAN relaxation and search for lower states of the perfect supercell, in the DFT code (168 atoms): 95 s on 8 vCPUs (AMD EPYC).", "r²SCAN relaxation and search for lower states, in the DFT code, 3 runs (168 atoms): 131 to 190 s each on 8 vCPUs (AMD EPYC 9755)."]}